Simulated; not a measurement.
{"material": "Pm-3n Nb₃Te(100) on I4/mmm Ba₂HfS₄(001)", "family": "metals on semiconductors and insulators", "design": {"substrate": "Ba2HfS4", "film": "Nb3Te", "fit": 1}, "method": "One abrupt interface between two stoichiometric slabs in vacuum, at 0 K, with the film strained to the substrate. Indices are on the axes of each space group's standard setting. Each crystal was relaxed beforehand in r²SCAN+rVV10 in VASP. The learned potential PET-MAD ranked its faces and endings, and with D3 chose the arrangement, and but for magnetic metals and some other magnets set the film's thinning and inner displacements and each slab's far face, which DFT holds as they are. r²SCAN+rVV10 in our DFT code (PAW, 480 eV, dipole correction) relaxed up to 6 Å on each side of the interface, and the same atoms of each slab alone, for up to three pairs of endings. The values are those of the pair with the highest work of separation less the cost of its two cuts, which is the potential's less what the bare slabs gain in DFT. Band edges are those of the unstrained bulk crystals in HSE06, plus any spin–orbit shift from r²SCAN in VASP, lined up by the atoms' potentials in each slab's middle, and followed to the interface along any field there.", "check_against_measurements": {"summary": "The barriers were compared with published measurements on 249 pairs, whatever face was measured and with a pair's two barriers related by its measured gap, and were 0.45 eV off for electrons and 0.53 for holes (root mean square), with the largest misses on wide gaps. Their differences between two substrates under one metal beat predicting none, though for electrons only narrowly without the gaps of over 5 eV, but those between two metals on one substrate didn't: they were 0.44 eV off against 0.38, though 70% of those measured at 0.2 eV or more had the right sign. The works were compared with those of 62 pairs, mostly from liquid drops on ceramics or glass and then raised by 28% (the median by which the solid metals' calculated surface energies exceed their liquids' measured surface tensions), and were 0.76 J/m² too high on average, most of all on nitrides, SiC and diamond, and their differences were worse than predicting none (1.04 against 0.54 J/m²). The dipole is unchecked. Where two metals' barriers were calculated to differ by 0.65 eV or more, the measured difference was typically a third of that, so a ranking of metals is the calculation's, and may not hold in real contacts. The 25 electron barriers that were calculated at 0.6 eV or less, with 1.5 eV or more for holes, were 0.5 eV too low on average. About a fifth of the library was added after this comparison: most of its magnets, ordered alloys and semimetals, every crystal of over 24 atoms, and those with Pr, Nd or a noble gas. Eleven electron barriers with those metals, seven of them Cr's, were then 0.77 eV off, or 0.43 without Cr on BN, which was 2.2 eV too low. Three more were stopped unfinished.", "properties": {"electron barrier": {"bar": "missed, with an error in a change of substrate of 0.63 eV, against a bar of 0.40 and 1.31 for predicting no change", "least_change_taken_as_resolved": "0.65 eV"}, "hole barrier": {"bar": "missed, with an error in a change of substrate of 0.80 eV, against a bar of 0.40 and 1.71 for predicting no change", "least_change_taken_as_resolved": "0.8 eV"}}, "failed": {"a barrier's change between two metals on one substrate": "an error of 0.44 eV, against a bar of 0.40 and 0.38 for predicting no change", "work of separation": "an error in a change of 1.04 J/m², against a bar of 0.45 and 0.54 for predicting no change"}}, "known_limit": "Against measurements of liquid metals on crystals with a gap, this method's works of separation did worse than predicting no change. They are those of ideal, clean faces, and can be many times the measured ones, above all on diamond, SiC and nitrides. Our DFT code often warns that a k-mesh, which is shifted off Γ, lacks the crystal's symmetry. For 107 bulk crystals with that warning, the HSE06 gaps were within 0.1 eV of VASP's. Its effect on the slabs is untested.", "warnings": ["Nothing tests how far the two crystals would react in time, or whether this interface could be grown. Other faces, endings or oxygen contents can give very different values."], "caution": "Some of these results are doubtful; see the notes after them.", "substrate": {"formula": "Ba2HfS4", "space_group": "I4/mmm", "lattice_lengths_A": [4.922, 4.922, 15.737], "face": "(001)", "cells_in_the_ending": 1, "outer_planes_before_relaxing": "S, Ba at 0.3 Å, HfS₂ at 2.6 Å", "on_the_relaxed_bare_face": "each element's outermost atom lies at a depth of 0.0 Å for S, 0.4 Å for Ba and 2.5 Å for Hf", "hse06_gap_eV": 1.62, "r2scan_rvv10_gap_without_spin_orbit_coupling_eV": 1.15, "spin_orbit_coupling_included": true, "bare_ionisation_energy_eV": 4.9, "bare_electron_affinity_eV": 3.27}, "film": {"formula": "Nb3Te", "space_group": "Pm-3n", "lattice_lengths_A": [5.254, 5.254, 5.254], "face": "(100)", "cells_in_the_ending": 1, "outer_planes_before_relaxing": "Nb, Nb₂Te at 1.3 Å, Nb at 2.6 Å", "on_the_relaxed_bare_face": "each element's outermost atom lies at a depth of 0.0 Å for Nb and 1.0 Å for Te", "note": "The lattice lengths are the unstrained crystal's, and the bare levels the strained film's.", "bare_work_function_eV": 3.64}, "fit": "4 cells of Nb₃Te(100) on 5 of Ba₂HfS₄(001), with [001] along [2-10], in 121.1 Å² and 185 atoms; the film is strained by +4.8% and +4.8% in the plane and −2.3% along its normal", "values": {"electron_barrier_eV": -0.96, "hole_barrier_eV": 2.59, "work_of_separation_J_per_m2": 1.22, "shortest_distance_across_A": 2.4, "interface_dipole_eV": 1.33}, "standard_errors": {"electron_barrier_eV": 0.96, "hole_barrier_eV": 0.96, "interface_dipole_eV": 0.96}, "definitions": {"electron_barrier_eV": "The substrate's conduction edge less the Fermi level.", "hole_barrier_eV": "The Fermi level less the substrate's valence edge.", "work_of_separation_J_per_m2": "The energy to part the interface into two relaxed slabs, with the film still strained.", "shortest_distance_across_A": "The shortest distance between an atom of the substrate and one of the film.", "interface_dipole_eV": "How far joining raises the film's levels against the substrate's, from where a common vacuum level puts them.", "standard_errors": "Rough allowances for tied endings, a field in a slab, charge in r²SCAN's bands or a semimetal's gap on the k-mesh. They aren't statistical, and leave out the method's own error."}, "search": ["the learned potential PET-MAD, with D3's dispersion, relaxed 32 placings of 2 pairs of endings, and has a work of separation of 1.38 J/m² for this one", "Ba₂HfS₄ ends, before relaxing and in one cell of its face, in S, Ba at 0.3 Å, HfS₂ at 2.6 Å", "Nb₃Te ends, before relaxing and in one cell of its face, in Nb, Nb₂Te at 1.3 Å, Nb at 2.6 Å"], "other_endings": ["in the same DFT with Nb₃Te ending in Nb₂Te, Nb at 1.3 Å, Nb₂Te at 2.6 Å, which ranks 0.13 J/m² behind: electron barrier −0.95 eV, hole barrier 2.57 eV, dipole +1.54 eV and work of separation 1.12 J/m², with a bare work function of 3.87 eV for Nb₃Te and Nb–S nearest across (its joined cell's furthest atom, of S, moved 2.18 Å; less sure, for charge in r²SCAN's own bands, a negative barrier, a rearranged joined cell and the start of a reaction or of mixing)"], "bonding": "shortest distance across 2.40 Å (Nb–S, the film's atom first); contacts within 1.17 times their covalent radii and 0.7 Å of both atoms' shortest: Nb–S 6.6 per nm² at 2.40–2.64 Å, Te–Ba 3.3 per nm² at 3.61–4.08 Å, Nb–Ba 3.3 per nm² at 4.01–4.12 Å", "structure": {"cell_A": [[4.922, 9.844, 0.0], [-9.844, 4.922, 0.0], [0.0, 0.0, 48.0]], "symbols": "S Ba Hf S S Ba S S Ba Hf S S Ba S S Ba Hf S S Ba S S Ba Hf S S Ba S S Ba Hf S S Ba S S Ba Hf S S Ba S S Ba Hf S S Ba S S Ba Hf S S Ba S S Ba Hf S S Ba S S Ba Hf S S Ba S S Ba Hf S S Ba S S Ba Hf S S Ba S S Ba Hf S S Ba S S Ba Hf S S Ba S S Ba Hf S S Ba S Nb Nb Te Nb Nb Nb Te Nb Nb Nb Te Nb Nb Nb Te Nb Nb Nb Te Nb Nb Nb Te Nb Nb Nb Te Nb Nb Nb Te Nb Nb Nb Te Nb Nb Nb Te Nb Nb Nb Te Nb Nb Nb Te Nb Nb Nb Te Nb Nb Nb Te Nb Nb Nb Te Nb Nb Nb Te Nb Nb Nb Te Nb Nb Nb Te Nb Nb Nb Te Nb Nb Nb Te Nb", "substrate_atoms": 105, "positions_from_the_learned_potential_A": [[-0.0, 9.84, 6.73], [-2.46, 7.38, 7.14], [0.0, 9.84, 9.24], [-2.46, 9.84, 9.29], [0.0, 7.38, 9.29], [-2.46, 7.38, 11.52], [-0.0, 9.84, 11.84], [-2.46, 7.38, 14.59], [-0.0, 9.84, 14.91], [-2.46, 7.38, 17.15], [-0.0, 7.38, 17.15], [-2.46, 9.84, 17.15], [-4.92, 4.92, 19.39], [-2.46, 7.38, 19.71], [-0.0, 9.84, 22.46], [-2.46, 7.38, 22.78], [-4.94, 4.94, 24.96], [-2.43, 4.92, 25.2], [-4.91, 7.4, 25.02], [-2.35, 7.39, 27.28], [-5.06, 4.96, 27.49], [-4.93, 4.92, 6.73], [-2.46, 12.3, 7.14], [-4.92, 4.92, 9.24], [-7.38, 4.92, 9.29], [-4.92, 2.46, 9.29], [-2.46, 12.31, 11.52], [-4.92, 4.92, 11.84], [-2.46, 12.31, 14.59], [-4.92, 4.92, 14.91], [-2.46, 12.31, 17.15], [-0.0, 12.31, 17.15], [-7.38, 4.92, 17.15], [-4.92, 9.84, 19.39], [-2.46, 12.31, 19.71], [-4.92, 4.92, 22.46], [-2.46, 12.31, 22.78], [-4.91, 9.85, 24.93], [-2.45, 9.8, 24.99], [-4.94, 12.36, 25.11], [-2.44, 12.23, 27.18], [-4.83, 9.86, 27.47], [-4.93, 9.84, 6.73], [-7.38, 7.38, 7.14], [-4.92, 9.84, 9.24], [-7.38, 9.84, 9.29], [-4.92, 7.38, 9.29], [-7.38, 7.38, 11.52], [-4.92, 9.84, 11.84], [-7.38, 7.38, 14.59], [-4.92, 9.84, 14.91], [-7.38, 7.38, 17.15], [-4.92, 7.38, 17.15], [2.46, 4.92, 17.15], [-9.84, 4.92, 19.39], [-7.38, 7.38, 19.71], [-4.92, 9.84, 22.46], [-7.38, 7.38, 22.78], [-0.0, 0.03, 24.84], [-7.44, 4.99, 25.12], [-0.03, 2.47, 25.5], [-7.17, 7.53, 27.38], [-4.58, 14.05, 28.7], [4.92, 9.84, 6.73], [2.46, 7.38, 7.14], [-4.92, 14.76, 9.24], [2.46, 9.84, 9.29], [-4.92, 12.3, 9.29], [2.46, 7.38, 11.52], [4.92, 9.84, 11.84], [2.46, 7.38, 14.59], [4.92, 9.84, 14.91], [2.46, 7.38, 17.15], [-4.92, 12.31, 17.15], [2.46, 9.84, 17.15], [0.0, 4.92, 19.39], [2.46, 7.38, 19.71], [4.92, 9.84, 22.46], [2.46, 7.38, 22.78], [0.0, 4.89, 24.85], [2.43, 4.9, 25.17], [0.08, 7.31, 25.18], [2.69, 7.26, 27.55], [0.18, 5.26, 28.7], [-0.0, 4.92, 6.73], [-2.46, 2.46, 7.14], [0.0, 4.92, 9.24], [-2.46, 4.92, 9.29], [0.0, 2.46, 9.29], [-2.46, 2.46, 11.52], [-0.0, 4.92, 11.84], [-2.46, 2.46, 14.59], [-0.0, 4.92, 14.91], [-2.46, 2.46, 17.15], [-0.0, 2.46, 17.15], [-2.46, 4.92, 17.15], [0.0, 9.84, 19.39], [-2.46, 2.46, 19.71], [-0.0, 4.92, 22.46], [-2.46, 2.46, 22.78], [0.01, 9.82, 24.96], [2.51, 9.85, 25.22], [-0.02, 12.3, 24.95], [-2.92, 2.48, 27.32], [-0.06, 9.88, 27.51], [3.94, 9.73, 40.87], [-3.43, 13.42, 40.86], [-8.35, 6.64, 41.27], [-0.96, 2.96, 40.0], [-8.96, 5.43, 38.61], [-7.73, 7.9, 38.61], [2.73, 10.35, 38.47], [-0.97, 2.97, 37.35], [3.97, 9.73, 36.02], [-3.44, 13.44, 36.02], [-8.35, 6.66, 36.02], [-0.95, 2.99, 34.78], [-8.94, 5.39, 33.42], [-7.76, 7.89, 33.47], [2.8, 10.31, 33.5], [-0.83, 3.05, 32.24], [3.99, 9.88, 30.81], [-3.44, 13.39, 30.9], [-8.24, 6.66, 30.83], [-0.77, 3.16, 29.85], [1.48, 4.8, 40.87], [-5.89, 8.5, 40.86], [-5.89, 11.57, 41.27], [1.5, 7.88, 40.0], [-6.5, 10.35, 38.61], [-5.27, 12.82, 38.61], [0.27, 5.43, 38.47], [1.49, 7.89, 37.35], [1.51, 4.81, 36.02], [-5.9, 8.51, 36.02], [-5.89, 11.58, 36.02], [1.5, 7.94, 34.67], [-6.51, 10.33, 33.49], [-5.28, 12.82, 33.42], [0.31, 5.54, 33.47], [1.44, 8.03, 31.96], [1.43, 4.77, 30.97], [-5.93, 8.5, 31.15], [-6.01, 11.49, 30.9], [1.11, 9.59, 29.7], [-0.98, 12.19, 40.87], [1.49, 10.96, 40.86], [-3.42, 4.18, 41.27], [-5.88, 5.42, 40.0], [-4.04, 2.96, 38.61], [-2.81, 5.44, 38.61], [-2.19, 12.81, 38.47], [-5.89, 5.43, 37.35], [-0.95, 12.19, 36.02], [1.49, 10.97, 36.02], [-3.42, 4.2, 36.02], [-5.91, 5.4, 34.77], [-4.09, 3.01, 33.47], [-2.78, 5.41, 33.45], [-2.23, 12.79, 33.47], [-5.9, 5.37, 32.2], [-0.91, 12.24, 31.0], [1.77, 11.38, 31.15], [-3.44, 4.34, 30.75], [-6.13, 4.84, 29.72], [-3.44, 7.27, 40.87], [-0.97, 6.04, 40.86], [-0.96, 9.11, 41.27], [-3.42, 10.34, 40.0], [-1.58, 7.89, 38.61], [-0.35, 10.36, 38.61], [-4.65, 7.89, 38.47], [-3.43, 10.35, 37.35], [-3.41, 7.27, 36.02], [-0.98, 6.05, 36.02], [-0.96, 9.12, 36.02], [-3.43, 10.36, 34.75], [-1.6, 7.9, 33.45], [-0.34, 10.36, 33.43], [-4.65, 7.86, 33.55], [-3.51, 10.38, 32.17], [-3.49, 7.21, 31.08], [-0.98, 5.97, 30.98], [-1.33, 9.01, 30.82], [-4.0, 9.68, 29.72]], "relaxed_positions_A": [[-0.0, 9.84, 6.73], [-2.46, 7.38, 7.14], [0.0, 9.84, 9.24], [-2.46, 9.84, 9.29], [0.0, 7.38, 9.29], [-2.46, 7.38, 11.52], [0.0, 9.84, 11.84], [-2.46, 7.38, 14.59], [0.0, 9.84, 14.91], [-2.46, 7.38, 17.15], [0.0, 7.38, 17.15], [-2.46, 9.84, 17.15], [-4.92, 4.92, 19.39], [-2.46, 7.38, 19.71], [0.0, 9.84, 22.46], [-2.46, 7.38, 22.78], [-4.95, 4.93, 24.97], [-2.43, 4.89, 25.14], [-4.9, 7.39, 24.98], [-2.44, 7.32, 27.26], [-5.02, 4.97, 27.51], [-4.93, 4.92, 6.73], [-2.46, 12.3, 7.14], [-4.92, 4.92, 9.24], [-7.38, 4.92, 9.29], [-4.92, 2.46, 9.29], [-2.46, 12.31, 11.52], [-4.92, 4.92, 11.84], [-2.46, 12.31, 14.59], [-4.92, 4.92, 14.91], [-2.46, 12.31, 17.15], [0.0, 12.31, 17.15], [-7.38, 4.92, 17.15], [-4.92, 9.84, 19.39], [-2.46, 12.31, 19.71], [-4.92, 4.92, 22.46], [-2.46, 12.31, 22.78], [-4.9, 9.86, 24.94], [-2.44, 9.81, 25.03], [-4.92, 12.37, 25.12], [-2.44, 12.28, 27.26], [-4.87, 9.86, 27.46], [-4.93, 9.84, 6.73], [-7.38, 7.38, 7.14], [-4.92, 9.84, 9.24], [-7.38, 9.84, 9.29], [-4.92, 7.38, 9.29], [-7.38, 7.38, 11.52], [-4.92, 9.84, 11.84], [-7.38, 7.38, 14.59], [-4.92, 9.84, 14.91], [-7.38, 7.38, 17.15], [-4.92, 7.38, 17.15], [2.46, 4.92, 17.15], [-9.84, 4.92, 19.39], [-7.38, 7.38, 19.71], [-4.92, 9.84, 22.46], [-7.38, 7.38, 22.78], [-0.0, 0.02, 24.84], [-7.43, 4.97, 25.11], [-0.03, 2.46, 25.52], [-7.16, 7.51, 27.34], [-4.76, 13.9, 28.78], [4.92, 9.84, 6.73], [2.46, 7.38, 7.14], [-4.92, 14.76, 9.24], [2.46, 9.84, 9.29], [-4.92, 12.3, 9.29], [2.46, 7.38, 11.52], [4.92, 9.84, 11.84], [2.46, 7.38, 14.59], [4.92, 9.84, 14.91], [2.46, 7.38, 17.15], [-4.92, 12.31, 17.15], [2.46, 9.84, 17.15], [0.0, 4.92, 19.39], [2.46, 7.38, 19.71], [4.92, 9.84, 22.46], [2.46, 7.38, 22.78], [0.0, 4.88, 24.83], [2.43, 4.9, 25.12], [0.04, 7.3, 25.16], [2.61, 7.26, 27.52], [0.15, 5.25, 28.78], [-0.0, 4.92, 6.73], [-2.46, 2.46, 7.14], [0.0, 4.92, 9.24], [-2.46, 4.92, 9.29], [0.0, 2.46, 9.29], [-2.46, 2.46, 11.52], [0.0, 4.92, 11.84], [-2.46, 2.46, 14.59], [0.0, 4.92, 14.91], [-2.46, 2.46, 17.15], [0.0, 2.46, 17.15], [-2.46, 4.92, 17.15], [0.0, 9.84, 19.39], [-2.46, 2.46, 19.71], [0.0, 4.92, 22.46], [-2.46, 2.46, 22.78], [0.0, 9.8, 24.95], [2.5, 9.84, 25.13], [-0.05, 12.29, 24.96], [-2.86, 2.45, 27.24], [0.05, 9.8, 27.49], [3.94, 9.78, 40.89], [-3.44, 13.47, 40.88], [-8.35, 6.7, 41.29], [-0.97, 3.01, 40.01], [-8.97, 5.48, 38.63], [-7.74, 7.95, 38.63], [2.72, 10.4, 38.49], [-0.97, 3.02, 37.37], [3.97, 9.78, 36.03], [-3.44, 13.49, 36.04], [-8.35, 6.71, 36.04], [-0.99, 3.02, 34.79], [-8.94, 5.44, 33.44], [-7.78, 7.93, 33.48], [2.79, 10.39, 33.52], [-0.84, 3.11, 32.26], [4.03, 9.96, 30.88], [-3.35, 13.47, 30.89], [-8.22, 6.62, 30.67], [-0.77, 3.14, 29.89], [1.48, 4.86, 40.89], [-5.9, 8.55, 40.88], [-5.89, 11.62, 41.29], [1.5, 7.93, 40.01], [-6.51, 10.4, 38.63], [-5.27, 12.87, 38.63], [0.26, 5.48, 38.49], [1.49, 7.94, 37.37], [1.51, 4.86, 36.03], [-5.9, 8.56, 36.04], [-5.89, 11.63, 36.04], [1.51, 8.0, 34.69], [-6.51, 10.38, 33.53], [-5.31, 12.89, 33.42], [0.31, 5.58, 33.5], [1.38, 8.07, 32.02], [1.44, 4.71, 31.02], [-5.96, 8.42, 31.17], [-6.11, 11.51, 30.94], [0.78, 9.71, 29.79], [-0.99, 12.24, 40.89], [1.49, 11.01, 40.88], [-3.43, 4.23, 41.29], [-5.89, 5.47, 40.01], [-4.05, 3.02, 38.63], [-2.81, 5.49, 38.63], [-2.2, 12.86, 38.49], [-5.89, 5.48, 37.37], [-0.95, 12.24, 36.03], [1.48, 11.02, 36.04], [-3.43, 4.25, 36.04], [-5.92, 5.41, 34.8], [-4.09, 3.03, 33.52], [-2.77, 5.42, 33.46], [-2.24, 12.82, 33.49], [-5.94, 5.37, 32.3], [-0.83, 12.38, 31.04], [1.76, 11.4, 31.16], [-3.27, 4.35, 30.67], [-5.83, 5.21, 29.86], [-3.45, 7.32, 40.89], [-0.97, 6.09, 40.88], [-0.97, 9.16, 41.29], [-3.43, 10.39, 40.01], [-1.59, 7.94, 38.63], [-0.35, 10.41, 38.63], [-4.66, 7.94, 38.49], [-3.43, 10.4, 37.37], [-3.41, 7.32, 36.03], [-0.98, 6.1, 36.04], [-0.97, 9.17, 36.04], [-3.45, 10.39, 34.76], [-1.64, 7.93, 33.51], [-0.33, 10.37, 33.37], [-4.67, 7.91, 33.58], [-3.59, 10.45, 32.19], [-3.61, 7.16, 31.1], [-0.96, 6.05, 30.99], [-1.52, 8.98, 30.88], [-4.15, 9.69, 29.74]], "largest_force_eV_per_A": 0.063}, "notes_on_the_results": {"warnings": ["The Fermi level has reached r²SCAN's own conduction band, whose carriers hold it back, so the barriers are less sure. The edges are read just behind the relaxed atoms.", "A negative barrier's size isn't reliable, since the edges were corrected after the charge had settled, and the k-mesh misses the band's extremum. It means that there is little or no barrier, and that the other is about the gap.", "The joined cell has rearranged, moving an atom of S in Ba₂HfS₄ by 1.5 Å and an atom of Nb in Nb₃Te by 1.9 Å, and another search could end elsewhere.", "The crystals have begun to react or mix, and the values include that. These atoms have lost at least half of their shortest bonds to their own crystal, and are bonded to the other: 2 S of Ba₂HfS₄ (from Hf to Nb)."]}, "run_times": ["structure search with the learned potential PET-MAD and D3 (185 atoms): 385 s on 16 vCPUs (AMD EPYC).", "r²SCAN+rVV10 potentials and edges of a bulk crystal in our DFT code (7 atoms): 10 s on 16 vCPUs (AMD EPYC).", "HSE06 band edges of a bulk crystal in our DFT code (7 atoms): 9 s on 16 vCPUs (AMD EPYC).", "r²SCAN+rVV10 relaxation of a slab in our DFT code, 5 runs (80 to 185 atoms): 152 to 1,764 s each on 16 vCPUs (AMD EPYC).", "r²SCAN+rVV10 single point of a slab in our DFT code, 2 runs (185 atoms): 388 to 546 s each on 60 vCPUs (Intel Xeon).", "r²SCAN+rVV10 single point of a slab in our DFT code, 3 runs (80 to 105 atoms): 137 to 269 s each on 16 vCPUs (AMD EPYC, Intel Xeon)."]}